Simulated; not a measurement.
{"formula": "Hf2Ir5Sn", "space_group": "Pbam", "property": "Bader charges", "method": {"name": "r²SCAN, with Bader's analysis of the density", "program": "our DFT code", "known_error": "In our tests on over 100 crystals, our DFT code's and VASP's mean charges of an element differed by 0.01 e in the median, and by about 0.3 e at most, in perchlorates, where our DFT code's match a calculation with all the electrons."}, "notes": ["Sites are numbered by element in the order of the structure's list, and are given only where an element's atoms differ by 0.05 e or more.", "A Bader charge is not an oxidation state: in a salt it's usually smaller, and in an alloy it also counts how the atoms share the space.", "Our own script averages the atoms' charges, and gives any maximum of the density on a bond between two like atoms of a non-metal or metalloid to those atoms.", "Electrons between the atoms, as in an electride, count as an atom's unless the density has a maximum there.", "The values leave out spin–orbit coupling."], "values": {"mean_charges_e": {"Hf": 1.88, "Ir": -0.89, "Sn": 0.67}, "charges_of_unlike_sites_e": {"Ir1": -0.92, "Ir2": -0.95, "Ir3": -0.81}, "mean_basin_volumes_Å3": {"Hf": 11.3, "Ir": 18.2, "Sn": 14.9}}, "structure": {"cell": {"a": 5.628, "b": 11.167, "c": 4.094}, "sites": [["Hf", "4g", 0.199, 0.1382, 0], ["Ir", "2b", 0, 0, 0.5], ["Ir", "4g", 0.218, 0.3805, 0], ["Ir", "4h", 0.0407, 0.751, 0.5], ["Sn", "2d", 0, 0.5, 0.5]], "relaxed_in": "r²SCAN", "starting_structure": "a guess, made by putting other elements into another crystal's structure, and relaxing or resizing it with learned potentials"}, "ground_state": {"method": "r²SCAN", "program": "our DFT code", "energy_above_hull_meV_per_atom": 0, "magnetic_order": "none"}, "run_times": {"this_property": ["Our DFT code, r²SCAN single point with Bader charges (16 atoms, 378 k-points): 21 s on 16 vCPUs (AMD EPYC)."]}}